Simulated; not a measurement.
{"material": "Pnma YAlO₃(001) on C2/c Bi₂Se₃O₁₀(100)", "family": "junctions of semiconductors and insulators", "design": {"substrate": "Bi2Se3O10", "film": "YAlO3", "fit": 1}, "method": "One abrupt interface between two stoichiometric slabs in vacuum, at 0 K, with the film strained to the substrate. Indices are on the axes of each space group's standard setting. Each crystal was relaxed beforehand in r²SCAN+rVV10 in VASP. The learned potential PET-MAD ranked its faces and endings, and with D3 chose the arrangement, and but for magnetic metals and some other magnets set the film's thinning and inner displacements and each slab's far face, which DFT holds as they are. r²SCAN+rVV10 in our DFT code (PAW, 480 eV, dipole correction) relaxed up to 6 Å on each side of the interface, and the same atoms of each slab alone, for up to three pairs of endings. The values are those of the pair with the highest work of separation less the cost of its two cuts, which is the potential's less what the bare slabs gain in DFT. Band edges are those of the unstrained bulk crystals in HSE06, plus any spin–orbit shift, lined up by the atoms' potentials in each slab's middle, and followed to the interface along any field there. The spin–orbit shifts of Bi₂Se₃O₁₀ are HSE06's own, on that build. They're how far the whole zone's edges move, against the mean potential, when the coupling is turned on. The spin–orbit shifts of YAlO₃ are from r²SCAN in VASP.", "check_against_measurements": {"summary": "The valence offsets were compared with published measurements on 103 pairs, whatever face was measured, and the conduction offsets on 40, many of them derived from measured gaps. They were 0.91 and 0.93 eV off (root mean square). Half of the valence offsets were within 0.38 eV, but 19 missed by over 1 eV, and the worst by 3.9 eV. Sorted afterwards, those with a face that is said to be made neutral by a partly filled plane, or with a warning of a field, did no better than predicting no change, and those with a gap of over 6 eV were about 1.2 eV off. The work and the dipole are unchecked. About a fifth of the library was added after this comparison: most of its magnets, ordered alloys and semimetals, every crystal of over 24 atoms, and those with Pr, Nd or a noble gas.", "properties": {"valence offset": {"bar": "missed, with a mean error in a change of 0.92 eV, against a bar of 0.35 and 1.76 for predicting no change", "least_change_taken_as_resolved": "0.95 eV"}, "conduction offset": {"bar": "missed, with a mean error in a change of 0.70 eV, against a bar of 0.35 and 1.42 for predicting no change", "least_change_taken_as_resolved": "0.95 eV"}}}, "known_limit": "Our DFT code often warns that a k-mesh, which is shifted off Γ, lacks the crystal's symmetry. For 107 bulk crystals with that warning, the HSE06 gaps were within 0.1 eV of VASP's. Its effect on the slabs is untested.", "warnings": ["Only those faces of Bi₂Se₃O₁₀ that have small cells were tried, so it may have one of lower energy.", "Nothing tests how far the two crystals would react in time, or whether this interface could be grown. Other faces, endings or oxygen contents can give very different values."], "caution": "Some of these results are doubtful; see the notes after them.", "substrate": {"formula": "Bi2Se3O10", "space_group": "C2/c", "lattice_lengths_A": [15.754, 7.417, 8.029], "face": "(100)", "cells_in_the_ending": 1, "outer_planes_before_relaxing": "O, SeO at 1.2 Å, O at 1.6 Å, O at 2.7 Å (the cut goes through a plane of Se₂O₄, and leaves it partly filled, with SeO₂)", "on_the_relaxed_bare_face": "each element's outermost atom lies at a depth of 0.0 Å for O, 0.7 Å for Se and 3.1 Å for Bi", "hse06_gap_eV": 4.45, "r2scan_rvv10_gap_without_spin_orbit_coupling_eV": 3.95, "spin_orbit_coupling_included": true, "bare_ionisation_energy_eV": 9.11, "bare_electron_affinity_eV": 4.66}, "film": {"formula": "YAlO3", "space_group": "Pnma", "lattice_lengths_A": [5.308, 7.359, 5.168], "face": "(001)", "cells_in_the_ending": 1, "outer_planes_before_relaxing": "O₂, O at 0.6 Å, Y₂Al₂ at 1.1 Å, O at 1.5 Å", "on_the_relaxed_bare_face": "each element's outermost atom lies at a depth of 0.0 Å for O, 0.8 Å for Y and 1.0 Å for Al", "note": "The lattice lengths are the unstrained crystal's, and the bare levels the strained film's.", "hse06_gap_eV": 7.35, "r2scan_rvv10_gap_without_spin_orbit_coupling_eV": 6.24, "spin_orbit_coupling_included": true, "bare_ionisation_energy_eV": 7.6, "bare_electron_affinity_eV": 0.25}, "fit": "3 cells of YAlO₃(001) on 2 of Bi₂Se₃O₁₀(100), with [010] along [010], in 119.1 Å² and 390 atoms; the film is strained by +0.8% and +0.8% in the plane and −0.5% along its normal", "values": {"valence_offset_eV": 0.23, "conduction_offset_eV": 3.14, "work_of_separation_J_per_m2": 0.85, "shortest_distance_across_A": 1.8, "interface_dipole_eV": -1.27, "alignment": "staggered (type II), with the lower conduction edge in Bi₂Se₃O₁₀ and the higher valence edge in YAlO₃"}, "standard_errors": {}, "definitions": {"valence_offset_eV": "The film's valence edge less the substrate's.", "conduction_offset_eV": "The film's conduction edge less the substrate's.", "work_of_separation_J_per_m2": "The energy to part the interface into two relaxed slabs, with the film still strained.", "shortest_distance_across_A": "The shortest distance between an atom of the substrate and one of the film.", "interface_dipole_eV": "How far joining raises the film's levels against the substrate's, from where a common vacuum level puts them."}, "search": ["the learned potential PET-MAD, with D3's dispersion, relaxed 48 placings of 2 pairs of endings, and has a work of separation of 0.93 J/m² for this one", "Bi₂Se₃O₁₀ ends, before relaxing and in one cell of its face, in O, SeO at 1.2 Å, O at 1.6 Å, O at 2.7 Å (the cut goes through a plane of Se₂O₄, and leaves it partly filled, with SeO₂)", "YAlO₃ ends, before relaxing and in one cell of its face, in O₂, O at 0.6 Å, Y₂Al₂ at 1.1 Å, O at 1.5 Å"], "other_endings": null, "bonding": "shortest distance across 1.80 Å (O–Se, the film's atom first); contacts within 1.17 times their covalent radii and 0.7 Å of both atoms' shortest: O–Se 1.7 per nm² at 1.80–1.96 Å, Al–O 0.8 per nm² at 1.92 Å, Y–O 3.4 per nm² at 2.34–2.86 Å", "structure": {"cell_A": [[7.417, 0.0, 0.0], [0.0, 16.057, 0.0], [0.0, 0.0, 56.0]], "symbols": "O O Se O O Se Se O O Bi Bi O O O O O O O O Bi Bi O O Se Se O O O O Se Se O O O O Se Se O O Bi Bi O O O O O O O O Bi Bi O O Se Se O O O O Se Se O O O O Se Se O O Bi Bi O O O O O O O O Bi Bi O O Se Se O O Se O O O O Se O O Se Se O O Bi Bi O O O O O O O O Bi Bi O O Se Se O O O O Se Se O O O O Se Se O O Bi Bi O O O O O O O O Bi Bi O O Se Se O O O O Se Se O O O O Se Se O O Bi Bi O O O O O O O O Bi Bi O O Se Se O O Se O O O O O Y Al Al Y O O O O O O Y Al Al Y O O O O O O Y Al Al Y O O O O O O Y Al Al Y O O O O O O Y Al Al Y O O O O O O Y Al Al Y O O O O O O Y Al Al Y O O O O O O Y Al Al Y O O O O O O Y Al Al Y O O O O O O Y Al Al Y O O O O O O Y Al Al Y O O O O O O Y Al Al Y O O O O O O Y Al Al Y O O O O O O Y Al Al Y O O O O O O Y Al Al Y O O O O O O Y Al Al Y O O O O O O Y Al Al Y O O O O O O Y Al Al Y O O O O O O Y Al Al Y O O O O O O Y Al Al Y O O O O O O Y Al Al Y O O O", "substrate_atoms": 180, "positions_from_the_learned_potential_A": [[2.73, 4.58, 7.39], [4.83, 6.29, 7.92], [4.05, 4.92, 8.25], [5.05, 3.59, 8.46], [3.58, 4.99, 9.93], [0.42, 3.93, 9.8], [6.62, 7.86, 9.85], [0.79, 5.57, 10.06], [6.05, 1.4, 9.68], [2.53, 6.81, 10.75], [4.64, 2.9, 10.64], [1.56, 3.02, 10.69], [5.45, 7.11, 10.86], [0.48, 8.06, 11.05], [6.56, 3.88, 11.02], [2.88, 0.78, 12.31], [4.52, 4.75, 12.49], [2.05, 5.73, 12.54], [5.4, 1.63, 12.56], [0.95, 1.98, 12.63], [6.29, 6.1, 12.7], [2.7, 3.25, 13.31], [4.59, 7.27, 13.5], [3.15, 4.85, 13.55], [4.2, 0.91, 13.5], [0.09, 3.87, 13.97], [7.33, 7.89, 13.97], [1.73, 1.31, 15.08], [5.69, 5.33, 15.08], [0.84, 7.97, 15.34], [6.58, 3.96, 15.34], [5.69, 2.59, 15.6], [1.73, 6.6, 15.6], [7.33, 0.03, 16.72], [0.09, 4.04, 16.72], [4.26, 6.97, 17.13], [3.15, 2.96, 17.13], [4.65, 0.6, 17.19], [2.77, 4.62, 17.19], [6.34, 1.84, 18.0], [1.08, 5.86, 18.0], [5.46, 6.21, 18.09], [1.96, 2.2, 18.09], [4.43, 3.03, 18.35], [2.98, 7.05, 18.35], [6.69, 3.91, 19.61], [0.73, 7.92, 19.61], [5.66, 0.73, 19.86], [1.75, 4.74, 19.86], [4.79, 5.1, 19.96], [2.63, 1.08, 19.96], [6.48, 6.34, 20.76], [0.94, 2.32, 20.76], [6.86, 8.0, 20.82], [0.55, 3.98, 20.82], [3.8, 6.91, 21.24], [3.62, 2.9, 21.24], [5.43, 4.35, 22.35], [1.98, 0.34, 22.35], [4.54, 2.98, 22.61], [2.87, 7.0, 22.61], [1.98, 5.63, 22.87], [5.43, 1.61, 22.87], [3.62, 3.07, 23.98], [3.8, 7.08, 23.98], [0.54, 2.07, 24.42], [6.89, 6.02, 24.42], [0.98, 3.68, 24.65], [6.57, 7.7, 24.46], [2.73, 4.91, 25.26], [4.81, 0.84, 25.26], [1.57, 1.22, 25.51], [5.69, 5.33, 25.37], [0.82, 6.12, 25.62], [6.54, 2.24, 25.41], [3.08, 6.88, 26.95], [4.54, 3.06, 26.97], [2.1, 3.87, 27.3], [5.58, 7.82, 27.12], [1.1, 0.25, 27.39], [6.49, 4.03, 27.25], [2.89, 1.37, 27.94], [4.97, 5.54, 28.32], [3.27, 3.01, 28.18], [4.41, 7.11, 28.14], [7.1, 1.87, 27.94], [6.42, 3.57, 29.52], [6.79, 1.92, 29.72], [5.54, 0.83, 29.83], [0.85, 1.11, 29.97], [2.73, 12.61, 7.39], [4.83, 14.32, 7.92], [4.05, 12.95, 8.25], [5.05, 11.62, 8.46], [3.58, 13.02, 9.93], [0.42, 11.96, 9.8], [6.62, 15.88, 9.85], [0.79, 13.6, 10.06], [6.05, 9.43, 9.68], [2.53, 14.84, 10.75], [4.64, 10.93, 10.64], [1.56, 11.05, 10.69], [5.45, 15.14, 10.86], [0.48, 0.03, 11.05], [6.56, 11.91, 11.02], [2.88, 8.81, 12.31], [4.52, 12.78, 12.49], [2.05, 13.76, 12.54], [5.4, 9.66, 12.56], [0.95, 10.01, 12.63], [6.29, 14.13, 12.7], [2.7, 11.28, 13.31], [4.59, 15.3, 13.5], [3.15, 12.88, 13.55], [4.2, 8.94, 13.5], [0.09, 11.9, 13.97], [7.33, 15.91, 13.97], [1.73, 9.34, 15.08], [5.69, 13.36, 15.08], [0.84, 16.0, 15.34], [6.58, 11.99, 15.34], [5.69, 10.62, 15.6], [1.73, 14.63, 15.6], [7.33, 8.06, 16.72], [0.09, 12.07, 16.72], [4.26, 15.0, 17.13], [3.15, 10.99, 17.13], [4.65, 8.63, 17.19], [2.77, 12.65, 17.19], [6.34, 9.87, 18.0], [1.08, 13.89, 18.0], [5.46, 14.24, 18.09], [1.96, 10.23, 18.09], [4.43, 11.06, 18.35], [2.98, 15.08, 18.35], [6.69, 11.94, 19.61], [0.73, 15.95, 19.61], [5.66, 8.76, 19.86], [1.75, 12.77, 19.86], [4.79, 13.13, 19.96], [2.63, 9.11, 19.96], [6.48, 14.37, 20.76], [0.94, 10.35, 20.76], [6.86, 16.02, 20.82], [0.55, 12.01, 20.82], [3.8, 14.94, 21.24], [3.62, 10.93, 21.24], [5.43, 12.38, 22.35], [1.98, 8.37, 22.35], [4.54, 11.01, 22.61], [2.87, 15.03, 22.61], [1.98, 13.66, 22.87], [5.43, 9.64, 22.87], [3.62, 11.1, 23.98], [3.8, 15.11, 23.98], [0.62, 10.16, 24.3], [6.98, 14.13, 24.36], [0.96, 11.77, 24.68], [6.51, 15.75, 24.42], [2.77, 13.04, 25.27], [4.84, 8.9, 25.2], [1.78, 9.29, 25.2], [5.76, 13.29, 25.25], [0.79, 14.19, 25.63], [6.72, 10.14, 25.47], [3.2, 14.85, 26.9], [4.67, 11.04, 26.76], [2.26, 11.97, 27.24], [5.66, 15.71, 27.05], [1.18, 8.12, 26.97], [6.57, 12.13, 26.93], [2.92, 9.44, 27.74], [5.11, 13.37, 28.13], [3.43, 11.03, 28.03], [4.5, 14.95, 28.06], [7.36, 10.07, 28.17], [6.62, 9.96, 30.71], [0.49, 9.7, 29.69], [1.02, 8.15, 29.51], [1.67, 10.79, 30.09], [3.02, 5.52, 48.61], [7.01, 5.51, 48.6], [5.01, 3.86, 48.03], [1.3, 6.59, 47.79], [6.83, 3.96, 47.64], [3.19, 3.96, 47.64], [5.01, 6.21, 47.8], [1.3, 8.93, 47.56], [3.44, 7.61, 46.72], [6.58, 7.61, 46.72], [3.43, 4.89, 46.09], [6.59, 4.89, 46.09], [1.3, 6.34, 45.58], [5.01, 8.85, 45.26], [6.87, 6.49, 45.15], [3.16, 6.49, 45.16], [1.3, 4.08, 45.08], [5.01, 6.63, 44.73], [2.82, 8.05, 44.1], [7.2, 8.05, 44.09], [2.82, 5.4, 43.61], [7.21, 5.39, 43.61], [5.01, 3.93, 43.01], [1.3, 6.78, 42.65], [6.87, 3.81, 42.58], [3.16, 3.81, 42.58], [5.01, 6.2, 42.51], [1.31, 9.04, 42.15], [3.49, 7.59, 41.53], [6.54, 7.59, 41.52], [3.49, 4.91, 41.06], [6.54, 4.92, 41.07], [1.31, 6.36, 40.44], [5.01, 8.87, 40.08], [6.87, 6.49, 40.01], [3.16, 6.49, 40.01], [1.31, 4.1, 39.94], [5.01, 6.61, 39.58], [2.83, 8.06, 38.95], [7.2, 8.06, 38.95], [2.83, 5.39, 38.49], [7.2, 5.38, 38.5], [5.01, 3.93, 37.87], [1.3, 6.78, 37.51], [6.87, 3.81, 37.44], [3.16, 3.81, 37.44], [5.01, 6.2, 37.37], [1.31, 9.04, 37.01], [3.49, 7.55, 36.46], [6.54, 7.56, 36.46], [3.47, 4.91, 35.92], [6.54, 4.91, 35.93], [1.3, 6.37, 35.31], [5.0, 8.88, 34.96], [6.87, 6.51, 34.87], [3.14, 6.5, 34.89], [1.31, 4.16, 34.79], [5.0, 6.57, 34.5], [2.95, 8.11, 34.02], [7.01, 8.14, 34.0], [2.84, 5.4, 33.28], [7.21, 5.41, 33.33], [5.03, 4.1, 32.56], [1.27, 6.7, 31.94], [6.92, 3.8, 32.46], [3.13, 3.71, 32.42], [4.95, 6.4, 32.28], [1.27, 8.92, 32.19], [3.3, 7.5, 31.4], [6.65, 7.37, 31.48], [3.02, 10.87, 48.61], [7.01, 10.87, 48.6], [5.01, 9.21, 48.03], [1.3, 11.94, 47.79], [6.83, 9.31, 47.64], [3.19, 9.31, 47.64], [5.01, 11.56, 47.8], [1.3, 14.29, 47.56], [3.44, 12.96, 46.72], [6.58, 12.96, 46.72], [3.43, 10.24, 46.09], [6.59, 10.24, 46.09], [1.3, 11.69, 45.58], [5.01, 14.2, 45.26], [6.87, 11.84, 45.15], [3.16, 11.84, 45.16], [1.3, 9.44, 45.08], [5.01, 11.98, 44.73], [2.82, 13.41, 44.1], [7.2, 13.4, 44.09], [2.82, 10.75, 43.61], [7.21, 10.75, 43.61], [5.01, 9.29, 43.01], [1.3, 12.13, 42.65], [6.87, 9.16, 42.58], [3.16, 9.16, 42.58], [5.01, 11.55, 42.51], [1.31, 14.39, 42.15], [3.49, 12.94, 41.53], [6.54, 12.95, 41.52], [3.49, 10.26, 41.06], [6.54, 10.27, 41.07], [1.31, 11.72, 40.44], [5.01, 14.23, 40.08], [6.87, 11.84, 40.01], [3.16, 11.84, 40.01], [1.31, 9.45, 39.94], [5.01, 11.96, 39.58], [2.83, 13.42, 38.95], [7.2, 13.41, 38.95], [2.83, 10.74, 38.49], [7.2, 10.73, 38.5], [5.01, 9.29, 37.87], [1.3, 12.13, 37.51], [6.87, 9.16, 37.44], [3.16, 9.16, 37.44], [5.01, 11.55, 37.37], [1.31, 14.39, 37.01], [3.5, 12.93, 36.43], [6.52, 12.94, 36.42], [3.5, 10.29, 35.93], [6.53, 10.29, 35.94], [1.3, 11.71, 35.3], [5.02, 14.2, 34.94], [6.87, 11.84, 34.84], [3.15, 11.82, 34.84], [1.26, 9.48, 34.72], [5.01, 11.96, 34.39], [2.93, 13.47, 33.98], [7.1, 13.48, 33.96], [2.8, 10.72, 33.27], [7.17, 10.76, 33.3], [4.95, 9.32, 32.62], [1.32, 12.04, 32.0], [6.81, 9.0, 32.38], [3.11, 8.99, 32.46], [5.11, 11.67, 32.14], [1.35, 14.4, 32.06], [3.38, 12.8, 31.42], [6.73, 12.9, 31.36], [3.02, 0.16, 48.61], [7.01, 0.16, 48.6], [5.01, 14.56, 48.03], [1.3, 1.24, 47.79], [6.83, 14.66, 47.64], [3.19, 14.66, 47.64], [5.01, 0.86, 47.8], [1.3, 3.58, 47.56], [3.44, 2.26, 46.72], [6.58, 2.26, 46.72], [3.43, 15.59, 46.09], [6.59, 15.6, 46.09], [1.3, 0.99, 45.58], [5.01, 3.5, 45.26], [6.87, 1.14, 45.15], [3.16, 1.14, 45.16], [1.3, 14.79, 45.08], [5.01, 1.27, 44.73], [2.82, 2.7, 44.1], [7.2, 2.7, 44.09], [2.82, 0.04, 43.61], [7.21, 0.04, 43.61], [5.01, 14.64, 43.01], [1.3, 1.42, 42.65], [6.87, 14.52, 42.58], [3.16, 14.52, 42.58], [5.01, 0.85, 42.51], [1.31, 3.69, 42.15], [3.49, 2.24, 41.53], [6.54, 2.24, 41.52], [3.49, 15.62, 41.06], [6.54, 15.62, 41.07], [1.31, 1.01, 40.44], [5.01, 3.52, 40.08], [6.87, 1.13, 40.01], [3.16, 1.14, 40.01], [1.31, 14.8, 39.94], [5.01, 1.26, 39.58], [2.83, 2.71, 38.95], [7.2, 2.71, 38.95], [2.83, 0.03, 38.49], [7.2, 0.03, 38.5], [5.01, 14.64, 37.87], [1.3, 1.42, 37.51], [6.87, 14.52, 37.44], [3.16, 14.52, 37.44], [5.01, 0.85, 37.37], [1.31, 3.69, 37.01], [3.49, 2.22, 36.43], [6.54, 2.23, 36.42], [3.5, 15.64, 35.92], [6.53, 15.64, 35.92], [1.31, 0.99, 35.27], [5.02, 3.55, 34.94], [6.87, 1.14, 34.84], [3.17, 1.14, 34.88], [1.31, 14.81, 34.75], [5.02, 1.31, 34.42], [2.87, 2.76, 33.95], [7.16, 2.76, 33.93], [2.91, 0.05, 33.26], [7.16, 0.04, 33.24], [5.01, 14.71, 32.52], [1.4, 1.4, 32.2], [6.93, 14.37, 32.39], [3.16, 14.29, 32.41], [4.92, 0.91, 32.2], [1.3, 3.8, 31.94], [3.36, 2.2, 31.45], [6.69, 2.21, 31.52]], "relaxed_positions_A": [[2.73, 4.58, 7.39], [4.83, 6.29, 7.92], [4.05, 4.92, 8.25], [5.05, 3.59, 8.46], [3.58, 4.99, 9.93], [0.42, 3.93, 9.8], [6.62, 7.86, 9.85], [0.79, 5.57, 10.06], [6.05, 1.4, 9.68], [2.53, 6.81, 10.75], [4.64, 2.9, 10.64], [1.56, 3.02, 10.69], [5.45, 7.11, 10.86], [0.48, 8.06, 11.05], [6.56, 3.88, 11.02], [2.88, 0.78, 12.31], [4.52, 4.75, 12.49], [2.05, 5.73, 12.54], [5.4, 1.63, 12.56], [0.95, 1.98, 12.63], [6.29, 6.1, 12.7], [2.7, 3.25, 13.31], [4.59, 7.27, 13.5], [3.15, 4.85, 13.55], [4.2, 0.91, 13.5], [0.09, 3.87, 13.97], [7.33, 7.89, 13.97], [1.73, 1.31, 15.08], [5.69, 5.33, 15.08], [0.84, 7.97, 15.34], [6.58, 3.96, 15.34], [5.69, 2.59, 15.6], [1.73, 6.6, 15.6], [7.33, 0.03, 16.72], [0.09, 4.04, 16.72], [4.26, 6.97, 17.13], [3.15, 2.96, 17.13], [4.65, 0.6, 17.19], [2.77, 4.62, 17.19], [6.34, 1.84, 18.0], [1.08, 5.86, 18.0], [5.46, 6.21, 18.09], [1.96, 2.2, 18.09], [4.43, 3.03, 18.35], [2.98, 7.05, 18.35], [6.69, 3.91, 19.61], [0.73, 7.92, 19.61], [5.66, 0.73, 19.86], [1.75, 4.74, 19.86], [4.79, 5.1, 19.96], [2.63, 1.08, 19.96], [6.48, 6.34, 20.76], [0.94, 2.32, 20.76], [6.86, 8.0, 20.82], [0.55, 3.98, 20.82], [3.8, 6.91, 21.24], [3.62, 2.9, 21.24], [5.43, 4.35, 22.35], [1.98, 0.34, 22.35], [4.54, 2.98, 22.61], [2.87, 7.0, 22.61], [1.98, 5.63, 22.87], [5.43, 1.61, 22.87], [3.62, 3.07, 23.98], [3.8, 7.08, 23.98], [0.55, 2.03, 24.43], [6.9, 6.0, 24.41], [1.0, 3.65, 24.65], [6.56, 7.67, 24.4], [2.71, 4.93, 25.32], [4.84, 0.8, 25.33], [1.56, 1.18, 25.54], [5.66, 5.33, 25.34], [0.78, 6.07, 25.63], [6.54, 2.22, 25.39], [3.13, 6.85, 26.97], [4.57, 3.05, 26.93], [2.14, 3.87, 27.34], [5.62, 7.8, 27.1], [1.11, 0.26, 27.47], [6.52, 4.06, 27.19], [2.96, 1.36, 27.9], [5.03, 5.5, 28.29], [3.34, 3.01, 28.18], [4.44, 7.07, 28.13], [7.12, 1.88, 27.9], [6.45, 3.61, 29.46], [6.78, 1.95, 29.68], [5.51, 0.89, 29.76], [0.84, 1.13, 29.93], [2.73, 12.61, 7.39], [4.83, 14.32, 7.92], [4.05, 12.95, 8.25], [5.05, 11.62, 8.46], [3.58, 13.02, 9.93], [0.42, 11.96, 9.8], [6.62, 15.88, 9.85], [0.79, 13.6, 10.06], [6.05, 9.43, 9.68], [2.53, 14.84, 10.75], [4.64, 10.93, 10.64], [1.56, 11.05, 10.69], [5.45, 15.14, 10.86], [0.48, 0.03, 11.05], [6.56, 11.91, 11.02], [2.88, 8.81, 12.31], [4.52, 12.78, 12.49], [2.05, 13.76, 12.54], [5.4, 9.66, 12.56], [0.95, 10.01, 12.63], [6.29, 14.13, 12.7], [2.7, 11.28, 13.31], [4.59, 15.3, 13.5], [3.15, 12.88, 13.55], [4.2, 8.94, 13.5], [0.09, 11.9, 13.97], [7.33, 15.91, 13.97], [1.73, 9.34, 15.08], [5.69, 13.36, 15.08], [0.84, 16.0, 15.34], [6.58, 11.99, 15.34], [5.69, 10.62, 15.6], [1.73, 14.63, 15.6], [7.33, 8.06, 16.72], [0.09, 12.07, 16.72], [4.26, 15.0, 17.13], [3.15, 10.99, 17.13], [4.65, 8.63, 17.19], [2.77, 12.65, 17.19], [6.34, 9.87, 18.0], [1.08, 13.89, 18.0], [5.46, 14.24, 18.09], [1.96, 10.23, 18.09], [4.43, 11.06, 18.35], [2.98, 15.08, 18.35], [6.69, 11.94, 19.61], [0.73, 15.95, 19.61], [5.66, 8.76, 19.86], [1.75, 12.77, 19.86], [4.79, 13.13, 19.96], [2.63, 9.11, 19.96], [6.48, 14.37, 20.76], [0.94, 10.35, 20.76], [6.86, 16.02, 20.82], [0.55, 12.01, 20.82], [3.8, 14.94, 21.24], [3.62, 10.93, 21.24], [5.43, 12.38, 22.35], [1.98, 8.37, 22.35], [4.54, 11.01, 22.61], [2.87, 15.03, 22.61], [1.98, 13.66, 22.87], [5.43, 9.64, 22.87], [3.62, 11.1, 23.98], [3.8, 15.11, 23.98], [0.67, 10.14, 24.34], [7.0, 14.07, 24.42], [0.97, 11.78, 24.72], [6.5, 15.69, 24.44], [2.79, 13.04, 25.32], [4.87, 8.85, 25.24], [1.83, 9.31, 25.22], [5.81, 13.22, 25.32], [0.82, 14.18, 25.68], [6.78, 10.08, 25.53], [3.26, 14.8, 26.93], [4.75, 10.97, 26.81], [2.33, 11.93, 27.25], [5.69, 15.68, 27.08], [1.13, 8.23, 27.13], [6.67, 11.99, 27.0], [3.0, 9.39, 27.74], [5.18, 13.31, 28.16], [3.48, 10.99, 28.06], [4.55, 14.88, 28.1], [7.56, 9.96, 28.27], [6.6, 10.01, 30.62], [0.67, 9.59, 29.91], [1.13, 8.03, 29.46], [1.78, 10.84, 30.03], [2.98, 5.57, 48.55], [6.97, 5.57, 48.55], [4.97, 3.91, 47.97], [1.27, 6.64, 47.74], [6.79, 4.01, 47.58], [3.16, 4.01, 47.59], [4.98, 6.26, 47.74], [1.27, 8.99, 47.5], [3.4, 7.66, 46.66], [6.55, 7.66, 46.66], [3.39, 4.94, 46.03], [6.55, 4.94, 46.04], [1.27, 6.39, 45.53], [4.97, 8.9, 45.2], [6.83, 6.54, 45.1], [3.12, 6.54, 45.1], [1.27, 4.13, 45.02], [4.97, 6.68, 44.68], [2.78, 8.1, 44.04], [7.17, 8.1, 44.04], [2.78, 5.45, 43.55], [7.17, 5.44, 43.55], [4.97, 3.99, 42.95], [1.27, 6.83, 42.59], [6.83, 3.86, 42.52], [3.12, 3.86, 42.52], [4.97, 6.25, 42.45], [1.27, 9.09, 42.09], [3.45, 7.64, 41.47], [6.5, 7.64, 41.47], [3.45, 4.96, 41.01], [6.5, 4.97, 41.01], [1.27, 6.41, 40.38], [4.97, 8.93, 40.02], [6.83, 6.54, 39.95], [3.12, 6.54, 39.95], [1.27, 4.15, 39.88], [4.97, 6.66, 39.52], [2.79, 8.11, 38.9], [7.16, 8.11, 38.89], [2.79, 5.44, 38.43], [7.16, 5.43, 38.44], [4.97, 3.99, 37.81], [1.27, 6.83, 37.45], [6.83, 3.86, 37.38], [3.12, 3.86, 37.38], [4.97, 6.25, 37.31], [1.27, 9.09, 36.95], [3.45, 7.64, 36.34], [6.49, 7.64, 36.34], [3.44, 4.97, 35.85], [6.49, 4.97, 35.86], [1.26, 6.4, 35.26], [4.97, 8.95, 34.9], [6.84, 6.56, 34.8], [3.09, 6.55, 34.8], [1.27, 4.19, 34.76], [4.96, 6.7, 34.38], [2.72, 8.11, 33.84], [7.11, 8.16, 33.84], [2.82, 5.43, 33.23], [7.15, 5.44, 33.28], [5.0, 4.12, 32.47], [1.24, 6.72, 32.0], [6.9, 3.84, 32.39], [3.09, 3.75, 32.35], [4.92, 6.42, 32.19], [1.19, 9.1, 31.73], [3.26, 7.54, 31.34], [6.62, 7.41, 31.4], [2.98, 10.92, 48.55], [6.97, 10.92, 48.55], [4.97, 9.26, 47.97], [1.27, 11.99, 47.74], [6.79, 9.36, 47.58], [3.16, 9.36, 47.59], [4.98, 11.61, 47.74], [1.27, 14.34, 47.5], [3.4, 13.01, 46.66], [6.55, 13.01, 46.66], [3.39, 10.29, 46.03], [6.55, 10.29, 46.04], [1.27, 11.74, 45.53], [4.97, 14.25, 45.2], [6.83, 11.9, 45.1], [3.12, 11.9, 45.1], [1.27, 9.49, 45.02], [4.97, 12.03, 44.68], [2.78, 13.46, 44.04], [7.17, 13.45, 44.04], [2.78, 10.8, 43.55], [7.17, 10.8, 43.55], [4.97, 9.34, 42.95], [1.27, 12.18, 42.59], [6.83, 9.21, 42.52], [3.12, 9.21, 42.52], [4.97, 11.6, 42.45], [1.27, 14.44, 42.09], [3.45, 12.99, 41.47], [6.5, 13.0, 41.47], [3.45, 10.31, 41.01], [6.5, 10.32, 41.01], [1.27, 11.77, 40.38], [4.97, 14.28, 40.02], [6.83, 11.89, 39.95], [3.12, 11.89, 39.95], [1.27, 9.5, 39.88], [4.97, 12.01, 39.52], [2.79, 13.47, 38.9], [7.16, 13.46, 38.89], [2.79, 10.79, 38.43], [7.16, 10.78, 38.44], [4.97, 9.34, 37.81], [1.27, 12.18, 37.45], [6.83, 9.21, 37.38], [3.12, 9.21, 37.38], [4.97, 11.6, 37.31], [1.27, 14.44, 36.95], [3.47, 12.98, 36.34], [6.48, 12.98, 36.34], [3.44, 10.32, 35.84], [6.5, 10.32, 35.86], [1.27, 11.78, 35.23], [4.98, 14.24, 34.89], [6.83, 11.89, 34.77], [3.12, 11.87, 34.76], [1.22, 9.55, 34.74], [4.97, 11.99, 34.3], [2.88, 13.5, 33.9], [7.06, 13.52, 33.88], [2.73, 10.72, 33.19], [7.14, 10.78, 33.23], [4.9, 9.36, 32.57], [1.31, 12.12, 31.94], [6.72, 9.06, 32.29], [3.1, 9.05, 32.35], [5.1, 11.74, 32.05], [1.33, 14.47, 31.96], [3.37, 12.88, 31.35], [6.72, 12.96, 31.3], [2.98, 0.21, 48.55], [6.97, 0.21, 48.55], [4.97, 14.61, 47.97], [1.27, 1.29, 47.74], [6.79, 14.71, 47.58], [3.16, 14.71, 47.59], [4.98, 0.91, 47.74], [1.27, 3.63, 47.5], [3.4, 2.31, 46.66], [6.55, 2.31, 46.66], [3.39, 15.64, 46.03], [6.55, 15.65, 46.04], [1.27, 1.04, 45.53], [4.97, 3.55, 45.2], [6.83, 1.19, 45.1], [3.12, 1.19, 45.1], [1.27, 14.84, 45.02], [4.97, 1.32, 44.68], [2.78, 2.75, 44.04], [7.17, 2.75, 44.04], [2.78, 0.09, 43.55], [7.17, 0.09, 43.55], [4.97, 14.69, 42.95], [1.27, 1.47, 42.59], [6.83, 14.57, 42.52], [3.12, 14.57, 42.52], [4.97, 0.9, 42.45], [1.27, 3.74, 42.09], [3.45, 2.29, 41.47], [6.5, 2.29, 41.47], [3.45, 15.67, 41.01], [6.5, 15.67, 41.01], [1.27, 1.06, 40.38], [4.97, 3.57, 40.02], [6.83, 1.19, 39.95], [3.12, 1.19, 39.95], [1.27, 14.86, 39.88], [4.97, 1.31, 39.52], [2.79, 2.76, 38.9], [7.16, 2.76, 38.89], [2.79, 0.09, 38.43], [7.16, 0.08, 38.44], [4.97, 14.69, 37.81], [1.27, 1.47, 37.45], [6.83, 14.57, 37.38], [3.12, 14.57, 37.38], [4.97, 0.9, 37.31], [1.27, 3.74, 36.95], [3.46, 2.28, 36.34], [6.5, 2.29, 36.33], [3.46, 15.68, 35.85], [6.5, 15.68, 35.85], [1.27, 1.03, 35.2], [4.98, 3.58, 34.89], [6.83, 1.17, 34.78], [3.14, 1.18, 34.82], [1.27, 14.85, 34.72], [4.98, 1.35, 34.36], [2.82, 2.79, 33.87], [7.15, 2.79, 33.84], [2.89, 0.09, 33.2], [7.13, 0.08, 33.18], [4.99, 14.77, 32.46], [1.36, 1.44, 32.19], [6.9, 14.43, 32.33], [3.13, 14.36, 32.34], [4.88, 0.97, 32.15], [1.26, 3.9, 31.84], [3.3, 2.25, 31.37], [6.68, 2.25, 31.45]], "largest_force_eV_per_A": 0.082}, "notes_on_the_results": {"warnings": ["Bi₂Se₃O₁₀'s bare levels, and so the dipole, are those of its partly filled plane, and may be far from a real surface's. So may the line-up, where the crystals hardly bond.", "The joined cell has rearranged, moving an atom of O in Bi₂Se₃O₁₀ by 3.0 Å, and another search could end elsewhere.", "Alone, the slab of Bi₂Se₃O₁₀ has rearranged, moving an atom of O by 1.4 Å. Its bare levels are that slab's, and the work is measured against it.", "The comparison with measurements had no search of the whole zone, and took every spin–orbit shift from r²SCAN, so it doesn't test how the edges of Bi₂Se₃O₁₀ are found here."], "why_null": "Values of other_endings that aren't known to be sound are left out."}, "run_times": ["structure search with the learned potential PET-MAD and D3 (390 atoms): 2,022 s on 16 vCPUs (AMD EPYC).", "r²SCAN+rVV10 potentials and edges of a bulk crystal in our DFT code, 2 runs (20 to 30 atoms): 11 to 12 s each on 16 vCPUs (AMD EPYC).", "HSE06 band edges of a bulk crystal in our DFT code (30 atoms): 10 s on 60 vCPUs (AMD EPYC).", "HSE06 band edges of a bulk crystal in our DFT code (20 atoms): 8 s on 16 vCPUs (AMD EPYC).", "r²SCAN+rVV10 relaxation of a slab in our DFT code, 7 runs (180 to 390 atoms): 133 to 3,783 s each on 16 vCPUs (AMD EPYC, Intel Xeon).", "r²SCAN+rVV10 single point of a slab in our DFT code, 2 runs (390 atoms): 391 to 1,338 s each on 60 vCPUs (Intel Xeon).", "r²SCAN+rVV10 single point of a slab in our DFT code, 3 runs (180 to 210 atoms): 129 to 434 s each on 16 vCPUs (AMD EPYC, Intel Xeon).", "HSE06 band edges of Bi₂Se₃O₁₀, at listed points and over the zone, in our DFT code (30 atoms): 31 s on 16 vCPUs (Intel Xeon).", "HSE06 band edges of Bi₂Se₃O₁₀ over the zone, without and with spin–orbit coupling, each started from r²SCAN, in our DFT code (30 atoms): 659 s on 16 vCPUs (Intel Xeon).", "HSE06 band edges of YAlO₃, at listed points and over the zone, in our DFT code (20 atoms): 14 s on 16 vCPUs (AMD EPYC)."]}